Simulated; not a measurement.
{"formula": "LaMnOTe2", "space_group": "C2/m", "property": "magnetic ground state among collinear orders", "method": {"name": "r²SCAN", "program": "dft", "known_error": "On metals of V to Ni other than oxides and halides in our tests, it told rightly whether a magnet has a net moment or is an antiferromagnet in 82 of 96, made strong magnets' net moments 14% too large on average, and gave moments to 13 of 22 that have no magnetic order. Its competing phases and elements may have used one too. Put on one zero, their energies agreed within 0.13 meV per atom in nine of ten, but about one magnetic run in fifty ended in another state."}, "notes": ["The moments are spins alone, and a site's is that within a sphere whose radius is about 0.4 of its atom's shortest bond.", "A label such as Mn1 counts that element's sites, in the structure's order.", "The values with spin–orbit coupling rest on a further run, with no atom moved and the spins started along c. All the others leave it out.", "The polarisation is averaged over about 0.1 eV.", "Moments that are too large can reverse the polarisation's sign, as they do in iron.", "In our tests r²SCAN made most magnetic metals' net moments too large, a few by over half. A weak moment can be several times too large, and even a large one may not be real."], "caution": "Some of these results are doubtful; see the notes after them.", "values": {"magnetic_order": "ferromagnetic", "kind_of_order_is_decided_in_this_method": true, "net_moment_μB_per_formula_unit": 4.09, "magnetisation_T": 0.41, "site_moments_μB": {"Mn1": 3.89, "Mn2": 4.0, "O": 0.04, "Te1": -0.05, "Te2": -0.14}, "spin_polarisation_at_fermi_level_percent": 75, "with_spin_orbit": {"sizes_of_spin_moments_μB": {"Mn": 3.95}, "net_spin_moment_μB_per_formula_unit": 4.12}, "without_it_on_the_same_k_points": {"sizes_of_spin_moments_μB": {"Mn": {"from": 3.9, "to": 4.0}}, "net_spin_moment_μB_per_formula_unit": 4.09}, "list_of_orders": [{"order": "parallel spins", "energy_meV_per_magnetic_atom": 0}, {"order": "spins opposed in none of the Mn1–Mn1 pairs at 4.13 Å, none of the Mn2–Mn2 pairs at 4.13 Å, none of the Mn1–Mn2 pairs at 5.05 Å and half of the Mn1–Mn1 pairs at 6.48 Å", "energy_meV_per_magnetic_atom": 15.8}, {"order": "spins opposed in none of the Mn1–Mn1 pairs at 4.13 Å, none of the Mn2–Mn2 pairs at 4.13 Å, none of the Mn1–Mn2 pairs at 5.05 Å and all of the Mn1–Mn1 pairs at 6.48 Å", "energy_meV_per_magnetic_atom": 19.3}, {"order": "spins opposed in all of the Mn1–Mn1 pairs at 4.13 Å, all of the Mn2–Mn2 pairs at 4.13 Å, half of the Mn1–Mn2 pairs at 5.05 Å and half of the Mn1–Mn1 pairs at 6.48 Å", "energy_meV_per_magnetic_atom": 28}]}, "structure": {"cell": {"a": 12.344, "b": 4.124, "c": 9.196, "beta": 90.41}, "sites": [["La", "4i", 0.2253, 0, 0.333], ["Mn", "2a", 0, 0, 0], ["Mn", "2d", 0, 0.5, 0.5], ["O", "4i", 0.3259, 0, 0.5553], ["Te", "4i", 0.0472, 0, 0.7027], ["Te", "4i", 0.3547, 0, 0.9682]], "relaxed_in": "r²SCAN", "starting_structure": "a guess, made by putting other elements into another crystal's structure, and relaxing or resizing it with learned potentials"}, "ground_state": {"method": "r²SCAN", "program": "dft", "energy_above_hull_meV_per_atom": 61}, "notes_on_the_results": {"notes": ["By their coarse meshes of k-points, the list's energies can be several meV off.", "This is the lowest state found from ten collinear starts. The list's distances and energies, per Mn, are from rougher runs with fewer k-points, on the structure relaxed from parallel spins. With the two compared states relaxed and with the full k-points, the best other state of short period (spins opposed in none of the Mn1–Mn1 pairs at 4.13 Å, none of Mn2–Mn2 at 4.13 Å, none of Mn1–Mn2 at 5.05 Å and all of Mn1–Mn1 at 6.48 Å) lies 7.7 meV per Mn higher. An order that turns over less often, as with two layers up and two down, or unevenly, as with one spin in four, lies closer to parallel spins, at +6.7 meV per Mn with the full k-points, but isn't counted as the best other state. The list leaves out further states, from +30 up."]}}